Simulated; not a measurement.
{"formula": "La5Sn3As", "space_group": "P6_3/mcm", "property": "orbital make-up of the electronic states", "method": {"name": "r²SCAN, with Löwdin's projections of the states", "program": "our DFT code", "known_error": "In our tests on 61 crystals, our DFT code and VASP agreed within 0.05 eV on a centre and 1 point on a share nine times in ten, but another choice of orbitals often changes a share by 10 to 60% of itself, and typically moves a centre by 0.1 eV, or by 0.3 for an early metal's d and 0.7 for a metal's p."}, "notes": ["Our DFT code projects the states on free atoms' orbitals, made orthogonal by Löwdin's method, and our own script averages over energy, so counts and shares are approximate.", "A shell's centre is the mean energy of the middle 80% of its filled states, over all its element's atoms, and its marks are the means around their 10% and 90% points. Its count includes its share of the bonds, so a formally empty shell has one too.", "Energies are from the Fermi level, and states are counted down to −12 eV, or −17 for La 5d, Sn 5s, Sn 5p, As 4s and As 4p. A shell may have gaps between its marks, so its centre is a mean and needn't be a level. Weight in a distant band can pull a mark far out, and the centre too.", "Densities of states are of both spins, and are converged to about 5%, except beside narrow peaks and in dips. Those at the Fermi level are averaged over about 0.1 eV, so beside a steep edge they take in its tail.", "The rest of the states lies in shells that aren't named, such as most elements' outer s, or in no orbital, as between the atoms. Most metals' empty p shells aren't projected on, so their neighbours' counts and shares take in part of that weight.", "The d shell of La is wide enough to take in part of the neighbours' states, so its weight in the filled states and at the Fermi level can be too high.", "The f shell of La is empty in the free atom, so its count is mixed in from other states, and its weight in the filled states and at the Fermi level depends much on the projection.", "These states are calculated without spin–orbit coupling, which would split Sn 5p."], "caution": "The crystal's structure or ground state is in some doubt; see the notes after the results.", "values": {"filled_shells": {"La 5d": {"electrons_per_atom": 1.9, "centre_eV": -1.81, "lower_mark_eV": null, "upper_mark_eV": -0.4}, "La 4f": {"electrons_per_atom": 0.1, "centre_eV": -1.16, "lower_mark_eV": -3.5, "upper_mark_eV": -0.4}, "Sn 5s": {"electrons_per_atom": 1.4, "centre_eV": -6.71, "lower_mark_eV": -7.1, "upper_mark_eV": -5.8}, "Sn 5p": {"electrons_per_atom": 3.1, "centre_eV": -1.31, "lower_mark_eV": -2.5, "upper_mark_eV": -0.5}, "As 4s": {"electrons_per_atom": 1.4, "centre_eV": -10.14, "lower_mark_eV": -10.3, "upper_mark_eV": -9.9}, "As 4p": {"electrons_per_atom": 3.6, "centre_eV": -2.3, "lower_mark_eV": -3.1, "upper_mark_eV": -0.9}}, "states_at_the_fermi_level_per_eV_per_atom": 0.13, "mean_states_per_eV_per_atom_in_ranges_from_the_fermi_level": {"−1.5 to 0 eV": 0.87, "−0.3 to 0 eV": 0.17, "0 to 0.3 eV": 0.44, "0 to 1.5 eV": 0.8}, "shares_at_the_fermi_level_percent": {"La 5d": 74, "Sn 5p": 14, "La 4f": 5, "As 4p": 2, "Sn 5s": 1, "the rest": 4}, "states_at_the_fermi_level_per_eV_per_atom_of_its_element": {"La 5d": 0.17, "La 4f": 0.011, "Sn 5s": 0.003, "Sn 5p": 0.053, "As 4s": 0.001, "As 4p": 0.026}}, "structure": {"cell": {"a": 9.617, "c": 7.372}, "sites": [["La", "4d", "1/3", "2/3", 0], ["La", "6g", 0.2432, 0, 0.25], ["Sn", "6g", 0.5988, 0, 0.25], ["As", "2b", 0, 0, 0]], "relaxed_in": "r²SCAN", "starting_structure": "a guess, made by putting other elements into another crystal's structure, and relaxing or resizing it with learned potentials"}, "ground_state": {"method": "r²SCAN", "program": "our DFT code", "energy_above_hull_meV_per_atom": 28, "magnetic_order": "none"}, "notes_on_the_results": {"notes": ["Part of La 5d lies far down, among the s bands, which pull its lower mark down to −5.8 eV, so that isn't given as a value.", "Within 1.5 eV of the Fermi level the density of states, per eV and atom and averaged over about 0.1 eV, is highest (1.31) at −0.40 eV. It stays above half of that from −2.08 to −0.28 eV, which reaches beyond those 1.5 eV. Within 1.5 eV of the Fermi level it is lowest (0.11) at −0.05 eV.", "The remaining notes are on the crystal's structure and ground state.", "The ground state's bands, in r²SCAN, touch or overlap only slightly, and that functional can close a real gap."]}, "run_times": {"this_property": ["Our DFT code, r²SCAN single point with density of states (18 atoms, 5×5×5 k-mesh, 576-point k-mesh for the density of states): 47 s on 16 vCPUs (AMD EPYC)."]}}